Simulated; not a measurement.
{"film": "amorphous In–Zn oxide (In:Zn = 1:5)", "defect": "an oxygen vacancy", "series": "Oxygen vacancies in amorphous In–Zn oxide (In:Zn = 1:5), from site to site", "method": "Plane-wave PAW DFT in our DFT code, at the one k-point (¼, ¼, ¼) and at the film's own fixed lattice. r²SCAN found the structures, with the middle of a smooth cutoff at 330 eV in the searches and then at 540 eV. HSE06, DD-PBE0 and HISS are single points at those structures, at 510 eV. DD-PBE0 has 1/ε∞ = 0.253 of exact exchange, by the film's calculated ε∞, and HISS is a double range-separated hybrid. An even number of electrons was relaxed without spin, and then tested for a lower magnetic state in r²SCAN, but in the hybrids only at saddles with a narrow gap. \"HSE06, relaxed\" is no single point, but has each structure converged again in HSE06. At each charge DFT relaxed starting structures about the site, and for a full shell that stayed there a learned potential proposed more. The lowest form at the site was taken, which needn't be the lowest in the cell. Where hops were searched, it then settled, step by step, into any lower minimum that it reaches with its electrons kept, either over less than 0.2 eV or, if that minimum is no hop away, by a way no higher than its lowest hop. Values are for the settled form unless they say otherwise. A vacancy lies at that O site of the perfect film which is left over when all O are matched to those by the least movement, so it can move while trapped electrons stay on some of the same metals. An ionised one often settles at another site, and its main level then includes that move. Annealing, which wasn't done, would let an ionised one find lower sites and the glass close up further about it, and so raise its levels. A hop moves an O or H by over 1.5 Å to another site, or changes what an H is bonded to. It keeps any trapped electrons at every minimum and saddle on its way, and in r²SCAN has a barrier back of at least 0.15 eV. Its barrier is r²SCAN's highest saddle over the start, with no zero-point energy or correction for images. Where it has several, those within 0.1 eV of that one were tested too, and some lower ones, as where its prefactor is large. Its rate adds the waiting time over any of them that lengthens the wait by a quarter or more in some method. An untested one may still be the slowest. A rate is along that one way, and counts no time in any minimum but the start. A hop's end may fall further. A single hop may be undone, so these aren't the activation energies of diffusion. Climbing-image nudged elastic bands (NEBs) ran towards the likeliest neighbouring minima. A saddle was sought at each hump, and any that converged was relaxed down both sides, until saddles, or NEBs with no hump, joined the two ends, or a few rounds had run. The lowest hops found are given, with each sort of end in turn. Rates are from harmonic transition-state theory with quantum modes and no thermal expansion, times Skodje and Truhlar's tunnelling factor for a parabolic barrier. A prefactor is one saddle's rate divided by exp(−barrier/kT), so it includes the zero-point energy, which the barrier leaves out. Every method's rate has r²SCAN's prefactor, in which any other mode within 15 cm⁻¹ of zero counts as 15. The modes are the whole cell's, at the lower cutoff. Structures and charges are r²SCAN's. In, Ga and Zn count as bonded to O within 2.65, 2.35 and 2.5 Å, and to H within 2.45, 2.2 and 2.25. A bond to O is broken or made if it passes that by 0.15 Å on both sides. Coordinates are in Å from the O, the vacant site, the H or the middle of two H.", "film's_making": "The film is modelled by 6 cubic, periodic and stoichiometric cells of 150 atoms, with no surface and no hydrogen of their own. A learned potential cooled each from a melt, at 30 K/ps from 1,900 to 700 K, at no pressure. Most compositions were cooled more slowly, but those like this one then tend to crystallise. 2 more of this film's cells were dropped for beginning to crystallise. r²SCAN relaxed the cells to zero pressure, though a cube keeps a shear stress of about 1 GPa, and aged them: it put a vacancy (neutral, and +2) or a proton at each O, or a hydride beside each metal atom, relaxed, undid that and relaxed again, and kept any form that was over 0.04 eV lower with no O–O or metal–metal bond. A wider search can still find lower ones. A sputtered or ALD film isn't made so, and its structure may differ.", "known_errors": "At 34 sites r²SCAN's search was repeated with twice the effort and another seed. Of their 50 lowest barriers, 37 stayed within 0.05 eV. The rest moved by a median of 24%, and three several-fold, mostly as the defect began in another form. At the full cutoff and with opposite finite differences, 12 hops' r²SCAN prefactors moved by 0.08 of a decade (root mean square; 20%), but the harmonic approximation itself wasn't tested. Converged again in cells eight times as large, in r²SCAN at the lower cutoff, 61 barriers moved by 0.10 eV (root mean square; 12% of their mean), and most where the defect rearranges the film widely. Nine more had saddles whose filled level lay over r²SCAN's conduction edge or within 0.3 eV of it, and at least four of those ionised. Even with their electrons kept at the defect, the nine fell by 25% on average (17% in HSE06 at those structures), and two by over 75%. At the same structures, 31 r²SCAN barriers differed in VASP by 0.05 eV (root mean square; 6%). Against the RPA at the same structures, 36 barriers of defects with H were on average 12% lower in r²SCAN, and 7 to 8% in HSE06 and DD-PBE0, while HISS's scattered by 12%. For 24 of bare vacancies, the root mean square difference was 5% in HSE06 and DD-PBE0, 10% in r²SCAN and 14% in HISS. ", "lab_check": "We found no measured barrier or rate that is known to be this defect's, so these values are unchecked. Models of films' anneals and transistors' drift that were built on like calculations have missed their tests against measurements.", "cell": {"atoms": "In12 Zn60 O78", "side_Å": 12.18, "film's_density_g/cm³": 5.92}, "site": "cell 5, site 98 (Zn4), an O that was chosen at random, apart from its cell's others", "charges": [{"charge": "+2", "start": {"vacant_O_site_in_the_perfect_film": {"its_metals_(and_how_many_O_each_has)": "Zn at 1.94 Å (4 O), Zn at 1.96 Å (4 O), Zn at 1.96 Å (4 O), Zn at 2.03 Å (5 O)", "Bader_charge_e": -1.28, "electron's_potential_energy_over_the_mean_at_O_eV": -0.13}}, "search": "12 relaxations at neighbouring places, 24 NEBs and 23 saddles", "hops": [{"hop": "the vacancy moves", "saddles_on_the_way": 2, "film's_change": {"furthest_move": "O by 2.33 Å", "move_over_0.5_Å": "5 O, 6 Zn and 1 In", "bonds_broken": "2 In–O and 9 Zn–O", "bonds_made": "1 In–O and 7 Zn–O"}, "saddle": {"its_unstable_mode_moves_most": "O", "moving_O's_metals": "Zn at 1.86 Å (3 O), Zn at 1.93 Å (4 O), In at 2.29 Å (6 O)", "atoms_within_3.5_Å_of_the_moving_O_xyz": "O 0.00 0.00 0.00; Zn -0.71 -0.37 1.67; Zn -0.32 -1.22 -1.46; In 0.88 1.66 -1.31; Zn 1.98 -1.74 0.28; O 0.27 0.17 -2.79; Zn -2.77 0.33 -0.99; O 0.59 0.30 2.94; O 1.50 -2.08 -1.58; O 0.77 2.95 0.65; O -2.18 -1.59 -1.73; O 2.93 1.31 -0.55; Zn 0.40 2.27 2.49; O -2.46 -0.58 2.38", "imaginary_wavenumber_cm⁻¹": 132}, "end": {"metals_about_the_emptied_site": "In2Zn3"}, "end_over_the_start_eV": {"r²SCAN": -0.45, "HSE06": -0.5, "DD-PBE0": -0.5, "HISS": -0.58, "HSE06, relaxed": -0.5}, "barrier_eV": {"r²SCAN": 0.57, "HSE06": 0.58, "DD-PBE0": 0.59, "HISS": 0.64, "HSE06, relaxed": 0.59}, "barrier's_range_across_methods": {"eV": 0.07, "percent_of_their_mean": 12}, "zero-point_change_eV": -0.03, "rates": {"100 °C": {"prefactor_THz": 12.0, "log10_of_the_rate_per_second": {"r²SCAN": 5.4, "HSE06": 5.2, "DD-PBE0": 5.2, "HISS": 4.4, "HSE06, relaxed": 5.2}, "range_in_decades": 1.0}, "250 °C": {"prefactor_THz": 11.0, "log10_of_the_rate_per_second": {"r²SCAN": 7.6, "HSE06": 7.4, "DD-PBE0": 7.4, "HISS": 6.9, "HSE06, relaxed": 7.4}, "range_in_decades": 0.7}, "400 °C": {"prefactor_THz": 11.0, "log10_of_the_rate_per_second": {"r²SCAN": 8.8, "HSE06": 8.7, "DD-PBE0": 8.7, "HISS": 8.2, "HSE06, relaxed": 8.7}, "range_in_decades": 0.5}}}, {"hop": "the vacancy moves", "saddles_on_the_way": 2, "at_the_highest": "a rearrangement on the way", "film's_change": {"furthest_move": "O by 2.95 Å", "move_over_0.5_Å": "1 O and 3 Zn", "bonds_broken": "4 Zn–O", "bonds_made": "3 Zn–O"}, "saddle": {"its_unstable_mode_moves_most": "O", "moving_O's_metals": "Zn at 1.95 Å (4 O), Zn at 1.98 Å (4 O), Zn at 2.13 Å (5 O)", "atoms_within_3.5_Å_of_the_moving_O_xyz": "O 0.00 0.00 0.00; Zn 0.42 -0.68 -1.77; Zn 1.08 -0.08 1.66; Zn -1.86 -1.03 0.21; Zn -1.49 1.41 1.48; Zn 0.42 2.45 -0.69; O -1.69 -0.92 -1.87; O 0.24 1.51 2.42; O -1.35 2.67 0.02; O 2.47 -0.59 -1.75; O -2.24 -0.31 2.12; O 2.91 0.02 1.10; O -1.47 -2.86 0.91; Zn -0.05 -2.67 2.04", "imaginary_wavenumber_cm⁻¹": 96}, "end": {"metals_about_the_emptied_site": "Zn4"}, "end_over_the_start_eV": {"r²SCAN": -0.3, "HSE06": -0.35, "DD-PBE0": -0.35, "HISS": -0.42, "HSE06, relaxed": -0.35}, "barrier_eV": {"r²SCAN": 0.58, "HSE06": 0.6, "DD-PBE0": 0.61, "HISS": 0.67, "HSE06, relaxed": 0.6}, "barrier's_range_across_methods": {"eV": 0.09, "percent_of_their_mean": 15}, "zero-point_change_eV": -0.02, "other_saddles_that_slow_it": [{"over_r²SCAN's_highest_eV": {"r²SCAN": -0.1, "HSE06": -0.11, "DD-PBE0": -0.11, "HISS": -0.18}, "imaginary_wavenumber_cm⁻¹": 58, "zero-point_change_eV": 0.01, "prefactor_THz": {"100 °C": 2.9, "250 °C": 3.2, "400 °C": 3.3}}], "rates": {"100 °C": {"prefactor_THz": 25.0, "log10_of_the_rate_per_second": {"r²SCAN": 5.3, "HSE06": 5.1, "DD-PBE0": 5.1, "HISS": 4.3, "HSE06, relaxed": 5.2}, "range_in_decades": 1.1}, "250 °C": {"prefactor_THz": 24.0, "log10_of_the_rate_per_second": {"r²SCAN": 7.5, "HSE06": 7.3, "DD-PBE0": 7.3, "HISS": 6.8, "HSE06, relaxed": 7.3}, "range_in_decades": 0.6}, "400 °C": {"prefactor_THz": 24.0, "log10_of_the_rate_per_second": {"r²SCAN": 8.6, "HSE06": 8.5, "DD-PBE0": 8.5, "HISS": 8.2, "HSE06, relaxed": 8.5}, "range_in_decades": 0.4}}, "notes": ["Its rates count the other saddle given too, while the barrier and the prefactor beside them are those of r²SCAN's highest alone. A height over it is from single points at both saddles, as the search left them, with spin tested only at a narrow gap. Relaxed HSE06 takes HSE06's."]}, {"hop": "the vacancy moves", "saddles_on_the_way": 1, "film's_change": {"furthest_move": "O by 2.62 Å", "move_over_0.5_Å": "2 O and 1 Zn", "bonds_broken": "4 Zn–O", "bonds_made": "1 In–O and 2 Zn–O"}, "saddle": {"its_unstable_mode_moves_most": "O", "moving_O's_metals": "Zn at 1.90 Å (4 O), Zn at 1.91 Å (4 O), Zn at 2.25 Å (5 O), Zn at 2.48 Å (4 O)", "atoms_within_3.5_Å_of_the_moving_O_xyz": "O 0.00 0.00 0.00; Zn 1.54 -1.08 -0.30; Zn -0.97 0.60 -1.52; Zn -0.76 -1.45 1.55; Zn 1.16 2.16 0.39; O 1.36 -1.69 1.60; O -0.45 2.35 1.38; Zn -0.60 1.07 2.80; O -1.90 2.36 -1.22; O 1.52 -1.50 -2.49; Zn -2.94 -1.23 -0.79; O 0.14 1.21 -3.08; O -2.69 -1.82 0.98; O -2.47 -0.35 -2.36", "imaginary_wavenumber_cm⁻¹": 141}, "end": {"metals_about_the_emptied_site": "Zn4"}, "end_over_the_start_eV": {"r²SCAN": -0.12, "HSE06": -0.21, "DD-PBE0": -0.22, "HISS": -0.44, "HSE06, relaxed": -0.21}, "barrier_eV": {"r²SCAN": 0.7, "HSE06": 0.69, "DD-PBE0": 0.69, "HISS": 0.65, "HSE06, relaxed": 0.69}, "barrier's_range_across_methods": {"eV": 0.06, "percent_of_their_mean": 8}, "zero-point_change_eV": 0.02, "rates": {"100 °C": {"prefactor_THz": 11.0, "log10_of_the_rate_per_second": {"r²SCAN": 3.6, "HSE06": 3.7, "DD-PBE0": 3.7, "HISS": 4.3, "HSE06, relaxed": 3.8}, "range_in_decades": 0.8}, "250 °C": {"prefactor_THz": 14.0, "log10_of_the_rate_per_second": {"r²SCAN": 6.4, "HSE06": 6.5, "DD-PBE0": 6.5, "HISS": 6.9, "HSE06, relaxed": 6.5}, "range_in_decades": 0.5}, "400 °C": {"prefactor_THz": 15.0, "log10_of_the_rate_per_second": {"r²SCAN": 7.9, "HSE06": 8.0, "DD-PBE0": 8.0, "HISS": 8.3, "HSE06, relaxed": 8.0}, "range_in_decades": 0.4}}}]}, {"charge": "0", "start": {"vacant_O_site_in_the_perfect_film": {"its_metals_(and_how_many_O_each_has)": "Zn at 1.94 Å (4 O), Zn at 1.96 Å (4 O), Zn at 1.96 Å (4 O), Zn at 2.03 Å (5 O)", "Bader_charge_e": -1.28, "electron's_potential_energy_over_the_mean_at_O_eV": -0.13}, "trapped_electrons": {"of_the_highest_filled_level": "Zn with 3 O has 13% (and gains 0.40 e), Zn with 3 O has 13% (and gains 0.41 e), Zn with 3 O has 12% (and gains 0.37 e)", "closest_of_those_metals": "Zn–Zn at 2.46 Å, against 2.76 in the perfect film"}}, "search": "13 relaxations at neighbouring places, 18 NEBs and 15 saddles", "ionising": "It can give electrons to the conduction band. In r²SCAN the lowest such way found has its top 0.54 eV over the start. That is only an upper bound, and has no rate, since the band lies well over its true edge at this k-point. That way is lower than any hop that was found at this charge, so in r²SCAN it would probably ionise first.", "hops": [{"hop": "the vacancy moves", "saddles_on_the_way": 2, "film's_change": {"furthest_move": "O by 3.13 Å", "move_over_0.5_Å": "1 O, 3 Zn and 1 In", "bonds_broken": "2 In–O and 2 Zn–O", "bonds_made": "6 Zn–O"}, "saddle": {"its_unstable_mode_moves_most": "O", "moving_O's_metals": "Zn at 1.90 Å (4 O), Zn at 1.92 Å (4 O), In at 2.30 Å (4 O)", "atoms_within_3.5_Å_of_the_moving_O_xyz": "O 0.00 0.00 0.00; Zn -1.56 0.80 -0.74; Zn 0.94 -0.45 1.61; In 0.81 0.11 -2.15; O 0.74 -2.40 1.27; O -0.54 1.83 -2.13; Zn -1.62 1.32 1.97; In 0.66 -2.71 -0.90; O -1.88 2.44 0.39; O -1.45 -2.74 -0.75; O 2.46 0.66 2.03; O -3.09 -0.18 -1.29; Zn -1.62 -2.74 1.30", "imaginary_wavenumber_cm⁻¹": 170}, "end": {"trapped_electrons": {"of_the_highest_filled_level": "In with 3 O has 28% (and gains 0.90 e), In with 5 O has 7% (and gains 0.20 e)", "closest_of_those_metals": "In–In at 2.97 Å, against 3.51 in the perfect film"}, "metals_about_the_emptied_site": "In2Zn2"}, "end_over_the_start_eV": {"r²SCAN": -0.42, "HSE06": -0.49, "DD-PBE0": -0.49, "HISS": -0.57, "HSE06, relaxed": -0.48}, "barrier_eV": {"r²SCAN": 1.44, "HSE06": 1.63, "DD-PBE0": 1.69, "HISS": 1.96, "HSE06, relaxed": 1.64}, "barrier's_range_across_methods": {"eV": 0.52, "percent_of_their_mean": 31}, "zero-point_change_eV": -0.01, "rates": {"100 °C": {"prefactor_THz": 27.0, "log10_of_the_rate_per_second": {"DD-PBE0": -9.4}}, "250 °C": {"prefactor_THz": 28.0, "log10_of_the_rate_per_second": {"DD-PBE0": -2.8}}, "400 °C": {"prefactor_THz": 28.0, "log10_of_the_rate_per_second": {"DD-PBE0": 0.8}}}, "notes": ["At the saddle, in r²SCAN, HSE06, HISS and relaxed HSE06, the highest filled level lies over the conduction edge or within 0.3 eV of it, so in a larger cell the band may take its electrons."]}]}], "note_on_the_runs": "A run of rough relaxations has up to four, with the time of all and the steps of the longest.", "run_times": ["rough r²SCAN relaxations of a search, in our DFT code, 7 runs (149 atoms): 31 to 250 s each on 8 vCPUs (AMD EPYC).", "rough r²SCAN bands, with their saddles and descents, in our DFT code, 42 runs (149 atoms): 76 to 1,054 s each on 8 vCPUs (AMD EPYC, Intel Xeon).", "r²SCAN saddle search and single point, in our DFT code, 4 runs (149 atoms): 141 to 272 s each on 8 vCPUs (AMD EPYC).", "single points in HSE06, DD-PBE0, HISS, with the search for lower states, in our DFT code, 4 runs (149 atoms): 499 to 5,595 s each on 16 vCPUs (AMD EPYC, Intel Xeon).", "HSE06 saddle search and single point, in our DFT code, 2 runs (149 atoms): 704 to 962 s each on 16 vCPUs (AMD EPYC, Intel Xeon).", "r²SCAN relaxation and single point, in our DFT code, 5 runs (149 atoms): 114 to 174 s each on 8 vCPUs (AMD EPYC).", "HSE06 relaxation and single point, in our DFT code (149 atoms): 313 s on 16 vCPUs (AMD EPYC).", "the whole cell's rough r²SCAN force constants, by finite differences, in our DFT code, 6 runs (149 atoms): 115 to 119 s each on one H200.", "HSE06 saddle search and single point, in our DFT code, 2 runs (149 atoms): 18 to 23 s each on one H200.", "single points in HSE06, DD-PBE0, HISS, with the search for lower states, in our DFT code, 4 runs (149 atoms): 31 to 35 s each on one H200.", "HSE06 relaxation and single point, in our DFT code, 3 runs (149 atoms): 16 to 22 s each on one H200.", "the whole cell's rough r²SCAN force constants, by finite differences, in our DFT code (149 atoms): 131 s on one H100.", "single points in r²SCAN, HSE06, DD-PBE0, HISS, with the search for lower states, in our DFT code, 2 runs (149 atoms): 35 to 37 s each on one H100."]}